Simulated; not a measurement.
{"formula": "La3ONTe2", "space_group": "Pnma", "property": "effective masses", "method": {"name": "r²SCAN+rVV10 without spin–orbit coupling or phonons, as the bare bands' conductivity masses, averaged over each edge's carriers at 300 K", "program": "The DFT code and BoltzTraP2 26.3.1", "known_error": "In our tests against HSE06 with spin–orbit coupling, r²SCAN's mean masses were 8% off for the electrons of 12 semiconductors and 13% off for the holes of nine, which were mostly too light."}, "notes": ["A carrier's mass is the harmonic mean over directions.", "The distance to the next band is the least at one k-point, among the states within 0.1 eV of the edge.", "Spin–orbit coupling on its heavy atoms can change the masses markedly.", "Coordinates of k are in the reciprocal axes of the conventional cell.", "The remaining notes are on the crystal's structure and ground state.", "The gap in r²SCAN+rVV10 is typically 20 to 30% too narrow, by our tests.", "With spin–orbit coupling a gap in r²SCAN+rVV10 is usually too narrow, so it needn't be nearer the real one than the gap without."], "caution": "Some of these results are doubtful; see the notes after them.", "values": {"electron_mass_mₑ": 0.95, "electron_masses_by_direction_mₑ": {"along b": 0.33, "along a": 9.2, "along c": 19}, "electron_density_of_states_mass_mₑ": 3.6, "effective_density_of_conduction_states_at_300_K_per_cm3": 1.7e+20, "conduction_bottom_at": "Γ", "distance_to_the_next_conduction_band_eV": 0.0, "hole_mass_mₑ": 0.82, "hole_masses_by_direction_mₑ": {"along b": 0.33, "along c": 2.5, "along a": 4.6}, "hole_density_of_states_mass_mₑ": 2.4, "effective_density_of_valence_states_at_300_K_per_cm3": 9.2e+19, "valence_top_at": "near k = (0, 0, 0.33)", "distance_to_the_next_valence_band_eV": 0.0}, "structure": {"cell": {"a": 13.969, "b": 4.268, "c": 12.632}, "sites": [["La", "4c", 0.0261, 0.25, 0.1214], ["La", "4c", 0.1908, 0.25, 0.8502], ["La", "4c", 0.3941, 0.25, 0.1116], ["O", "4c", 0.0413, 0.25, 0.9321], ["N", "4c", 0.3708, 0.25, 0.2862], ["Te", "4c", 0.2749, 0.25, 0.5721], ["Te", "4c", 0.4351, 0.25, 0.8453]], "relaxed_in": "r²SCAN+rVV10", "starting_structure": "a guess, made by putting other elements into another crystal's structure, and relaxing or resizing it with learned potentials"}, "ground_state": {"method": "r²SCAN+rVV10", "program": "dft", "energy_above_hull_meV_per_atom": 12, "magnetic_order": "none"}, "notes_on_the_results": {"notes": ["The conduction band comes within 0.02 eV of its bottom at a point near k = (0, 0, 0.33) too.", "With spin–orbit coupling the valence top is at Γ, so the holes' masses may differ from these.", "The remaining notes are on the crystal's structure and ground state.", "The ground state's band edges weren't searched for again with spin–orbit coupling, so its gap with that may be too wide."]}, "run_times": {"this_property": ["r²SCAN+rVV10 single point with band energies, 6 runs (28 atoms, 12 k-points): from 17 s (bands at 24 k-points) to 3.8 min (bands at 320 k-points) on 16 vCPUs (AMD EPYC), summing to 12 min.", "r²SCAN+rVV10 single point with band energies (28 atoms, 12 k-points, bands at 2 k-points): 30 s on 4 vCPUs (AMD EPYC).", "BoltzTraP2, band interpolation and Boltzmann transport (28 atoms, 12 bands, 638 irreducible k-points): 10 s on 4 vCPUs (AMD EPYC).", "Together these used 3.2 vCPU-hours."]}}